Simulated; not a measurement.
{"series": "Adsorption of the methylaluminium chlorides on bare amorphous Al₂O₃", "what_changes": "the number of Cl", "about": "These values are gathered from the members' own records, and the series may have further members that aren't given here. A pair of members is compared in the methods that have both. The methods disagree on it if two put it in opposite orders, each by more than any stated margin, and it's otherwise too close to tell if one is within that margin. Signs are counted likewise. A percentage is null where the mean size is within the margin. Agreement between methods doesn't show that they're right.", "quantities": [{"quantity": "adsorption energy, in eV", "methods_and_checks": ["Plane-wave PAW DFT, with one adsorbate in a periodic slab's cell. A learned potential proposed the poses, r²SCAN+rVV10 relaxed the best, and the other functionals took its lowest structure, which they relaxed again on metals and left as it was elsewhere, so another form may be lower in them. Each value is for the lowest structure found in which the adsorbate stays whole, counted from the clean slab and the free adsorbate, and is negative for binding. A member that reacted in every start, or in effect in its lowest structure, is missing. Reactions weren't searched for and no barrier was calculated, so a member with no remark on a lower product may be only metastable too. Members can also differ in their cell, as each one's coverage shows, and unlike surfaces in their slab's thickness and in how fully they're ended."], "members": [{"member": "AlMe3", "note": "0.9 per nm²; Al bonded to the surface's O at 1.80 Å; counted from the monomer, though its vapour can be largely dimers; the search also met a lower product of a reaction, at -3.16 eV in r²SCAN+rVV10; its class is unchecked against measurements. ", "r²SCAN+rVV10": -2.61, "rev-vdW-DF2": -2.33, "RPBE-D3": -2.25, "HSE06-D3": -2.68, "ωB97M-V": -2.54}, {"member": "AlMe2Cl", "note": "0.9 per nm²; Al bonded to the surface's O at 1.81 Å; counted from the monomer, though its vapour can be largely dimers; the search also met a lower product of a reaction, at -3.29 eV in r²SCAN+rVV10; its class is unchecked against measurements. ", "r²SCAN+rVV10": -2.85, "rev-vdW-DF2": -2.57, "RPBE-D3": -2.46, "HSE06-D3": -2.95, "ωB97M-V": -2.81}, {"member": "AlCl3", "note": "0.9 per nm²; Al bonded to the surface's O at 1.82 Å, with 1 Al–Cl bond much stretched, with 2 Al–O bonds of the slab opened; counted from the monomer, though its vapour can be largely dimers; its class is unchecked against measurements; its own record has a doubt. ", "r²SCAN+rVV10": -3.54, "rev-vdW-DF2": -3.3, "RPBE-D3": -3.15, "HSE06-D3": -3.62, "ωB97M-V": -3.52}], "agreement": {"margin": 0.05, "all methods": {"on_each_member's_sign": {"agree": 3, "disagree": 0}, "on_each_pair's_order": {"agree": 3, "disagree": 0}}, "rev-vdW-DF2 against r²SCAN+rVV10": {"on_each_member's_sign": {"agree": 3, "disagree": 0}, "on_each_pair's_order": {"agree": 3, "disagree": 0}, "mean_difference": 0.267, "mean_absolute_difference_as_percent_of_the_mean_size": 8.9, "mean_absolute_difference_in_changes_between_members_as_percent_of_their_mean_size": 4.3}, "RPBE-D3 against r²SCAN+rVV10": {"on_each_member's_sign": {"agree": 3, "disagree": 0}, "on_each_pair's_order": {"agree": 3, "disagree": 0}, "mean_difference": 0.38, "mean_absolute_difference_as_percent_of_the_mean_size": 12.7, "mean_absolute_difference_in_changes_between_members_as_percent_of_their_mean_size": 3.2}, "HSE06-D3 against r²SCAN+rVV10": {"on_each_member's_sign": {"agree": 3, "disagree": 0}, "on_each_pair's_order": {"agree": 3, "disagree": 0}, "mean_difference": -0.0833, "mean_absolute_difference_as_percent_of_the_mean_size": 2.8, "mean_absolute_difference_in_changes_between_members_as_percent_of_their_mean_size": 3.2}, "ωB97M-V against r²SCAN+rVV10": {"on_each_member's_sign": {"agree": 3, "disagree": 0}, "on_each_pair's_order": {"agree": 3, "disagree": 0}, "mean_difference": 0.0433, "mean_absolute_difference_as_percent_of_the_mean_size": 1.4, "mean_absolute_difference_in_changes_between_members_as_percent_of_their_mean_size": 5.4}}}]}